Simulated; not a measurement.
{"material": "P-4m2 InGaP₂(100) [zincblende (110)] on F-43m BN(110)", "family": "junctions of semiconductors and insulators", "design": {"substrate": "BN F-43m", "film": "InGaP2", "fit": 1}, "method": "One abrupt interface between two stoichiometric slabs in vacuum, at 0 K, with the film strained to the substrate. Indices are on the axes of each space group's standard setting. Each crystal was relaxed beforehand in r²SCAN+rVV10 in VASP. The learned potential PET-MAD ranked its faces and endings, and with D3 chose the arrangement, and but for magnetic metals and some other magnets set the film's thinning and inner displacements and each slab's far face, which DFT holds as they are. r²SCAN+rVV10 in our DFT code (PAW, 480 eV, dipole correction) relaxed up to 6 Å on each side of the interface, and the same atoms of each slab alone, for up to three pairs of endings. The values are those of the pair with the highest work of separation less the cost of its two cuts, which is the potential's less what the bare slabs gain in DFT. Band edges are those of the unstrained bulk crystals in HSE06, plus any spin–orbit shift from r²SCAN in VASP, lined up by the atoms' potentials in each slab's middle, and followed to the interface along any field there.", "check_against_measurements": {"summary": "The valence offsets were compared with published measurements on 103 pairs, whatever face was measured, and the conduction offsets on 40, many of them derived from measured gaps. They were 0.91 and 0.93 eV off (root mean square). Half of the valence offsets were within 0.38 eV, but 19 missed by over 1 eV, and the worst by 3.9 eV. Sorted afterwards, those with a face that is said to be made neutral by a partly filled plane, or with a warning of a field, did no better than predicting no change, and those with a gap of over 6 eV were about 1.2 eV off. The work and the dipole are unchecked. About a fifth of the library was added after this comparison: most of its magnets, ordered alloys and semimetals, every crystal of over 24 atoms, and those with Pr, Nd or a noble gas.", "properties": {"valence offset": {"bar": "missed, with a mean error in a change of 0.92 eV, against a bar of 0.35 and 1.76 for predicting no change", "least_change_taken_as_resolved": "0.95 eV"}, "conduction offset": {"bar": "missed, with a mean error in a change of 0.70 eV, against a bar of 0.35 and 1.42 for predicting no change", "least_change_taken_as_resolved": "0.95 eV"}}}, "known_limit": "Our DFT code often warns that a k-mesh, which is shifted off Γ, lacks the crystal's symmetry. For 107 bulk crystals with that warning, the HSE06 gaps were within 0.1 eV of VASP's. Its effect on the slabs is untested.", "warnings": ["Under this face, InGaP₂'s ordered cell has planes with unlike shares of In and Ga, where a random alloy's are alike. So its bare levels and the values belong to this ordering and ending, and needn't be the alloy's.", "InGaP₂ is a small ordered cell, which stands for a crystal whose mixed atoms are usually disordered. Its gap and band edges may differ from a random one's by a few tenths of an eV.", "Nothing tests how far the two crystals would react in time, or whether this interface could be grown. Other faces, endings or oxygen contents can give very different values."], "substrate": {"formula": "BN", "space_group": "F-43m", "lattice_lengths_A": [3.611, 3.611, 3.611], "face": "(110)", "cells_in_the_ending": 1, "outer_planes_before_relaxing": "BN, BN at 1.3 Å, BN at 2.6 Å", "on_the_relaxed_bare_face": "each element's outermost atom lies at a depth of 0.0 Å for N and 0.2 Å for B", "hse06_gap_eV": 5.79, "r2scan_rvv10_gap_without_spin_orbit_coupling_eV": 4.96, "spin_orbit_coupling_included": false, "bare_ionisation_energy_eV": 7.94, "bare_electron_affinity_eV": 2.15}, "film": {"formula": "InGaP2", "space_group": "P-4m2", "lattice_lengths_A": [3.985, 3.985, 5.709], "face": "(100)", "cells_in_the_ending": 1, "outer_planes_before_relaxing": "GaP, InP at 2.0 Å", "on_the_relaxed_bare_face": "each element's outermost atom lies at a depth of 0.0 Å for P, 0.7 Å for Ga and 2.1 Å for In", "note": "The lattice lengths are the unstrained crystal's, and the bare levels the strained film's.", "hse06_gap_eV": 1.78, "r2scan_rvv10_gap_without_spin_orbit_coupling_eV": 1.39, "spin_orbit_coupling_included": true, "bare_ionisation_energy_eV": 5.85, "bare_electron_affinity_eV": 4.07}, "fit": "3 cells of InGaP₂(100) on 8 of BN(110), with [011] along [001], in 73.7 Å² and 248 atoms; the film is strained by +4.6% and +3.3% in the plane and −1.9% along its normal", "values": {"valence_offset_eV": 1.87, "conduction_offset_eV": -2.14, "work_of_separation_J_per_m2": 0.46, "shortest_distance_across_A": 1.87, "interface_dipole_eV": -0.23, "alignment": "straddling (type I), with the lower conduction edge in InGaP₂ and the higher valence edge in InGaP₂"}, "standard_errors": {}, "definitions": {"valence_offset_eV": "The film's valence edge less the substrate's.", "conduction_offset_eV": "The film's conduction edge less the substrate's.", "work_of_separation_J_per_m2": "The energy to part the interface into two relaxed slabs, with the film still strained.", "shortest_distance_across_A": "The shortest distance between an atom of the substrate and one of the film.", "interface_dipole_eV": "How far joining raises the film's levels against the substrate's, from where a common vacuum level puts them."}, "search": ["the learned potential PET-MAD, with D3's dispersion, relaxed 32 placings of 2 pairs of endings, and has a work of separation of 0.39 J/m² for this one", "BN ends, before relaxing and in one cell of its face, in BN, BN at 1.3 Å, BN at 2.6 Å", "InGaP₂ ends, before relaxing and in one cell of its face, in GaP, InP at 2.0 Å", "InGaP₂'s indices are on its ordered cell's axes, and its (100) is the (110) face of its parent zincblende"], "other_endings": ["in the same DFT with InGaP₂ ending in InP, GaP at 2.0 Å, which ranks 0.16 J/m² behind: valence offset +1.85 eV, conduction offset −2.16 eV, dipole −0.56 eV and work of separation 0.30 J/m², with a bare ionisation energy of 5.53 eV for InGaP₂ and P–B nearest across (its joined cell's furthest atom, of In, moved 0.54 Å)"], "bonding": "shortest distance across 1.87 Å (P–N, the film's atom first); contacts within 1.17 times their covalent radii and 0.7 Å of both atoms' shortest: P–N 1.4 per nm² at 1.87 Å, P–B 2.7 per nm² at 2.01–2.05 Å, Ga–N 2.7 per nm² at 2.08–2.25 Å, Ga–B 1.4 per nm² at 2.10 Å", "structure": {"cell_A": [[0.0, 7.221, 0.0], [-10.212, 0.0, 0.0], [0.0, 0.0, 50.4]], "symbols": "B N B N B N B N B N B N B N B N B N B N B N B N B N B N B N B N B N B N B N B N B N B N B N B N B N B N B N B N B N B N B N B N B N B N B N B N B N B N B N B N B N B N B N B N B N B N B N B N B N B N B N B N B N B N B N B N B N B N B N B N B N B N B N B N B N B N B N B N B N B N B N B N B N B N B N B N B N B N B N B N B N B N B N B N B N B N B N B N In P Ga P In P Ga P In P Ga P In P Ga P In P Ga P In P Ga P In P Ga P In P Ga P In P Ga P In P Ga P In P Ga P In P Ga P In P Ga P In P Ga P In P Ga P In P Ga P In P Ga P In P Ga P", "substrate_atoms": 176, "positions_from_the_learned_potential_A": [[-7.66, 3.42, 7.38], [-6.38, 2.76, 7.16], [-6.38, 1.8, 8.38], [-7.66, 0.92, 8.4], [-7.66, 7.22, 9.72], [-6.38, 2.71, 9.71], [-6.38, 1.81, 10.98], [-7.66, 0.9, 10.98], [-7.66, 3.61, 12.25], [-6.38, 2.71, 12.25], [-6.38, 1.81, 13.53], [-7.66, 0.9, 13.53], [-7.66, 0.0, 14.8], [-6.38, 2.71, 14.8], [-6.38, 1.81, 16.08], [-7.66, 0.9, 16.08], [-7.67, 0.0, 17.34], [-6.38, 2.71, 17.34], [-6.41, 1.8, 18.62], [-7.66, 0.92, 18.64], [-7.69, 7.14, 19.81], [-6.43, 2.74, 19.9], [-7.66, 7.03, 7.38], [-6.38, 6.38, 7.16], [-6.38, 5.41, 8.38], [-7.66, 4.53, 8.4], [-7.66, 3.61, 9.72], [-6.38, 6.32, 9.71], [-6.38, 5.42, 10.98], [-7.66, 4.51, 10.98], [-7.66, 7.22, 12.25], [-6.38, 6.32, 12.25], [-6.38, 5.42, 13.53], [-7.66, 4.51, 13.53], [-7.66, 3.61, 14.8], [-6.38, 6.32, 14.8], [-6.38, 5.42, 16.08], [-7.66, 4.51, 16.08], [-7.66, 3.61, 17.32], [-6.38, 6.31, 17.37], [-6.37, 5.38, 18.63], [-7.64, 4.55, 18.64], [-7.68, 3.45, 19.64], [-6.35, 6.37, 19.92], [-5.11, 3.42, 7.38], [-3.83, 2.76, 7.16], [-3.83, 1.8, 8.38], [-5.11, 0.92, 8.4], [-5.11, 7.22, 9.72], [-3.83, 2.71, 9.71], [-3.83, 1.81, 10.98], [-5.11, 0.9, 10.98], [-5.11, 3.61, 12.25], [-3.83, 2.71, 12.25], [-3.83, 1.81, 13.53], [-5.11, 0.9, 13.53], [-5.11, 0.0, 14.8], [-3.83, 2.71, 14.8], [-3.83, 1.81, 16.08], [-5.11, 0.9, 16.08], [-5.11, 7.2, 17.31], [-3.83, 2.7, 17.34], [-3.83, 1.8, 18.62], [-5.12, 0.92, 18.62], [-5.08, 7.1, 19.64], [-3.88, 2.65, 19.83], [-5.11, 7.03, 7.38], [-3.83, 6.38, 7.16], [-3.83, 5.41, 8.38], [-5.11, 4.53, 8.4], [-5.11, 3.61, 9.72], [-3.83, 6.32, 9.71], [-3.83, 5.42, 10.98], [-5.11, 4.51, 10.98], [-5.11, 7.22, 12.25], [-3.83, 6.32, 12.25], [-3.83, 5.42, 13.53], [-5.11, 4.51, 13.53], [-5.11, 3.61, 14.8], [-3.83, 6.32, 14.8], [-3.83, 5.42, 16.08], [-5.11, 4.51, 16.08], [-5.1, 3.6, 17.32], [-3.83, 6.32, 17.37], [-3.82, 5.38, 18.63], [-5.1, 4.52, 18.67], [-5.12, 3.36, 19.67], [-3.82, 6.45, 19.97], [-2.55, 3.42, 7.38], [-1.28, 2.76, 7.16], [-1.28, 1.8, 8.38], [-2.55, 0.92, 8.4], [-2.55, 7.22, 9.72], [-1.28, 2.71, 9.71], [-1.28, 1.81, 10.98], [-2.55, 0.9, 10.98], [-2.55, 3.61, 12.25], [-1.28, 2.71, 12.25], [-1.28, 1.81, 13.53], [-2.55, 0.9, 13.53], [-2.55, 0.0, 14.8], [-1.28, 2.71, 14.8], [-1.28, 1.81, 16.08], [-2.55, 0.9, 16.08], [-2.54, 7.22, 17.33], [-1.28, 2.71, 17.36], [-1.24, 1.8, 18.67], [-2.54, 0.93, 18.65], [-2.5, 7.07, 19.68], [-1.25, 2.78, 19.89], [-2.55, 7.03, 7.38], [-1.28, 6.38, 7.16], [-1.28, 5.41, 8.38], [-2.55, 4.53, 8.4], [-2.55, 3.61, 9.72], [-1.28, 6.32, 9.71], [-1.28, 5.42, 10.98], [-2.55, 4.51, 10.98], [-2.55, 7.22, 12.25], [-1.28, 6.32, 12.25], [-1.28, 5.42, 13.53], [-2.55, 4.51, 13.53], [-2.55, 3.61, 14.8], [-1.28, 6.32, 14.8], [-1.28, 5.42, 16.08], [-2.55, 4.51, 16.08], [-2.55, 3.62, 17.37], [-1.28, 6.32, 17.36], [-1.29, 5.43, 18.69], [-2.57, 4.53, 18.69], [-2.62, 3.48, 19.97], [-1.28, 6.38, 19.91], [-0.0, 3.42, 7.38], [-8.94, 2.76, 7.16], [-8.94, 1.8, 8.38], [-0.0, 0.92, 8.4], [-10.21, 7.22, 9.72], [-8.94, 2.71, 9.71], [-8.94, 1.81, 10.98], [-10.21, 0.9, 10.98], [0.0, 3.61, 12.25], [-8.94, 2.71, 12.25], [-8.94, 1.81, 13.53], [-10.21, 0.9, 13.53], [-10.21, 0.0, 14.8], [-8.94, 2.71, 14.8], [-8.94, 1.81, 16.08], [0.0, 0.9, 16.08], [-10.21, 0.01, 17.37], [-8.93, 2.72, 17.35], [-8.95, 1.8, 18.64], [-10.2, 0.92, 18.66], [-10.18, 7.16, 19.98], [-8.94, 2.81, 19.86], [-0.0, 7.03, 7.38], [-8.94, 6.38, 7.16], [-8.94, 5.41, 8.38], [-0.0, 4.53, 8.4], [-10.21, 3.61, 9.72], [-8.94, 6.32, 9.71], [-8.94, 5.42, 10.98], [-10.21, 4.51, 10.98], [0.0, 7.22, 12.25], [-8.94, 6.32, 12.25], [-8.94, 5.42, 13.53], [-10.21, 4.51, 13.53], [-10.21, 3.61, 14.8], [-8.94, 6.32, 14.8], [-8.94, 5.42, 16.08], [0.0, 4.51, 16.08], [-0.01, 3.62, 17.32], [-8.93, 6.33, 17.35], [-8.93, 5.45, 18.67], [-0.0, 4.57, 18.64], [-10.21, 3.47, 19.62], [-8.91, 6.34, 19.88], [-7.6, 4.25, 42.7], [-6.65, 1.98, 43.24], [-7.37, 0.97, 41.21], [-6.42, 5.91, 41.21], [-7.37, 4.57, 39.19], [-6.57, 2.09, 39.22], [-7.36, 0.98, 37.26], [-6.42, 5.92, 37.26], [-7.37, 4.58, 35.3], [-6.56, 2.12, 35.3], [-7.36, 0.98, 33.35], [-6.42, 5.92, 33.35], [-7.37, 4.58, 31.4], [-6.56, 2.12, 31.39], [-7.36, 0.98, 29.44], [-6.42, 5.92, 29.44], [-7.37, 4.58, 27.49], [-6.56, 2.12, 27.49], [-7.38, 0.97, 25.55], [-6.41, 5.93, 25.47], [-7.4, 4.49, 23.58], [-6.55, 2.12, 23.62], [-7.51, 1.04, 21.77], [-6.3, 6.0, 21.73], [-0.8, 6.66, 42.7], [-10.06, 4.39, 43.24], [-0.56, 3.37, 41.21], [-9.83, 1.1, 41.21], [-0.56, 6.98, 39.19], [-9.98, 4.5, 39.22], [-0.55, 3.39, 37.26], [-9.82, 1.11, 37.26], [-0.56, 6.99, 35.3], [-9.96, 4.53, 35.3], [-0.55, 3.39, 33.35], [-9.82, 1.11, 33.35], [-0.56, 6.99, 31.4], [-9.96, 4.53, 31.39], [-0.55, 3.39, 29.44], [-9.82, 1.11, 29.44], [-0.56, 6.99, 27.49], [-9.96, 4.53, 27.49], [-0.56, 3.32, 25.6], [-9.83, 1.05, 25.52], [-0.61, 6.78, 23.65], [-9.91, 4.4, 23.65], [-0.68, 2.9, 22.1], [-9.91, 0.86, 21.78], [-4.2, 1.85, 42.7], [-3.25, 6.8, 43.24], [-3.96, 5.78, 41.21], [-3.02, 3.51, 41.21], [-3.97, 2.17, 39.19], [-3.17, 6.91, 39.22], [-3.96, 5.8, 37.26], [-3.01, 3.52, 37.26], [-3.97, 2.18, 35.3], [-3.16, 6.94, 35.3], [-3.96, 5.8, 33.35], [-3.01, 3.52, 33.35], [-3.97, 2.18, 31.4], [-3.16, 6.94, 31.39], [-3.96, 5.8, 29.44], [-3.01, 3.52, 29.44], [-3.97, 2.18, 27.49], [-3.16, 6.94, 27.49], [-3.97, 5.82, 25.56], [-3.03, 3.55, 25.52], [-3.99, 2.34, 23.45], [-3.15, 7.14, 23.71], [-3.95, 5.88, 21.96], [-2.76, 3.94, 21.89]], "relaxed_positions_A": [[-7.66, 3.42, 7.38], [-6.38, 2.76, 7.16], [-6.38, 1.8, 8.38], [-7.66, 0.92, 8.4], [-7.66, 7.22, 9.72], [-6.38, 2.71, 9.71], [-6.38, 1.81, 10.98], [-7.66, 0.9, 10.98], [-7.66, 3.61, 12.25], [-6.38, 2.71, 12.25], [-6.38, 1.81, 13.53], [-7.66, 0.9, 13.53], [-7.66, 0.0, 14.8], [-6.38, 2.71, 14.8], [-6.38, 1.81, 16.08], [-7.66, 0.9, 16.08], [-7.67, -0.0, 17.36], [-6.38, 2.7, 17.35], [-6.41, 1.78, 18.65], [-7.66, 0.9, 18.62], [-7.71, 7.2, 19.9], [-6.41, 2.74, 19.88], [-7.66, 7.03, 7.38], [-6.38, 6.38, 7.16], [-6.38, 5.41, 8.38], [-7.66, 4.53, 8.4], [-7.66, 3.61, 9.72], [-6.38, 6.32, 9.71], [-6.38, 5.42, 10.98], [-7.66, 4.51, 10.98], [-7.66, 7.22, 12.25], [-6.38, 6.32, 12.25], [-6.38, 5.42, 13.53], [-7.66, 4.51, 13.53], [-7.66, 3.61, 14.8], [-6.38, 6.32, 14.8], [-6.38, 5.42, 16.08], [-7.66, 4.51, 16.08], [-7.66, 3.61, 17.33], [-6.38, 6.31, 17.37], [-6.38, 5.38, 18.65], [-7.65, 4.54, 18.65], [-7.66, 3.45, 19.66], [-6.34, 6.36, 19.94], [-5.11, 3.42, 7.38], [-3.83, 2.76, 7.16], [-3.83, 1.8, 8.38], [-5.11, 0.92, 8.4], [-5.11, 7.22, 9.72], [-3.83, 2.71, 9.71], [-3.83, 1.81, 10.98], [-5.11, 0.9, 10.98], [-5.11, 3.61, 12.25], [-3.83, 2.71, 12.25], [-3.83, 1.81, 13.53], [-5.11, 0.9, 13.53], [-5.11, 0.0, 14.8], [-3.83, 2.71, 14.8], [-3.83, 1.81, 16.08], [-5.11, 0.9, 16.08], [-5.11, 7.2, 17.33], [-3.83, 2.7, 17.34], [-3.83, 1.79, 18.64], [-5.12, 0.89, 18.62], [-5.08, 7.09, 19.66], [-3.89, 2.65, 19.83], [-5.11, 7.03, 7.38], [-3.83, 6.38, 7.16], [-3.83, 5.41, 8.38], [-5.11, 4.53, 8.4], [-5.11, 3.61, 9.72], [-3.83, 6.32, 9.71], [-3.83, 5.42, 10.98], [-5.11, 4.51, 10.98], [-5.11, 7.22, 12.25], [-3.83, 6.32, 12.25], [-3.83, 5.42, 13.53], [-5.11, 4.51, 13.53], [-5.11, 3.61, 14.8], [-3.83, 6.32, 14.8], [-3.83, 5.42, 16.08], [-5.11, 4.51, 16.08], [-5.1, 3.59, 17.33], [-3.83, 6.31, 17.37], [-3.82, 5.37, 18.65], [-5.1, 4.52, 18.68], [-5.12, 3.36, 19.68], [-3.82, 6.44, 19.98], [-2.55, 3.42, 7.38], [-1.28, 2.76, 7.16], [-1.28, 1.8, 8.38], [-2.55, 0.92, 8.4], [-2.55, 7.22, 9.72], [-1.28, 2.71, 9.71], [-1.28, 1.81, 10.98], [-2.55, 0.9, 10.98], [-2.55, 3.61, 12.25], [-1.28, 2.71, 12.25], [-1.28, 1.81, 13.53], [-2.55, 0.9, 13.53], [-2.55, 0.0, 14.8], [-1.28, 2.71, 14.8], [-1.28, 1.81, 16.08], [-2.55, 0.9, 16.08], [-2.54, 7.21, 17.34], [-1.27, 2.71, 17.36], [-1.24, 1.8, 18.68], [-2.54, 0.92, 18.65], [-2.5, 7.06, 19.69], [-1.24, 2.78, 19.91], [-2.55, 7.03, 7.38], [-1.28, 6.38, 7.16], [-1.28, 5.41, 8.38], [-2.55, 4.53, 8.4], [-2.55, 3.61, 9.72], [-1.28, 6.32, 9.71], [-1.28, 5.42, 10.98], [-2.55, 4.51, 10.98], [-2.55, 7.22, 12.25], [-1.28, 6.32, 12.25], [-1.28, 5.42, 13.53], [-2.55, 4.51, 13.53], [-2.55, 3.61, 14.8], [-1.28, 6.32, 14.8], [-1.28, 5.42, 16.08], [-2.55, 4.51, 16.08], [-2.55, 3.61, 17.38], [-1.28, 6.32, 17.36], [-1.29, 5.42, 18.7], [-2.57, 4.52, 18.69], [-2.62, 3.48, 19.95], [-1.3, 6.35, 19.92], [-0.0, 3.42, 7.38], [-8.94, 2.76, 7.16], [-8.94, 1.8, 8.38], [-0.0, 0.92, 8.4], [-10.21, 7.22, 9.72], [-8.94, 2.71, 9.71], [-8.94, 1.81, 10.98], [-10.21, 0.9, 10.98], [0.0, 3.61, 12.25], [-8.94, 2.71, 12.25], [-8.94, 1.81, 13.53], [-10.21, 0.9, 13.53], [-10.21, 0.0, 14.8], [-8.94, 2.71, 14.8], [-8.94, 1.81, 16.08], [0.0, 0.9, 16.08], [-10.21, 0.0, 17.38], [-8.93, 2.71, 17.35], [-8.94, 1.78, 18.66], [-10.21, 0.91, 18.67], [-10.19, 7.12, 19.98], [-8.93, 2.8, 19.88], [-0.0, 7.03, 7.38], [-8.94, 6.38, 7.16], [-8.94, 5.41, 8.38], [-0.0, 4.53, 8.4], [-10.21, 3.61, 9.72], [-8.94, 6.32, 9.71], [-8.94, 5.42, 10.98], [-10.21, 4.51, 10.98], [0.0, 7.22, 12.25], [-8.94, 6.32, 12.25], [-8.94, 5.42, 13.53], [-10.21, 4.51, 13.53], [-10.21, 3.61, 14.8], [-8.94, 6.32, 14.8], [-8.94, 5.42, 16.08], [0.0, 4.51, 16.08], [0.0, 3.61, 17.34], [-8.94, 6.32, 17.35], [-8.94, 5.46, 18.68], [-0.0, 4.55, 18.64], [-10.2, 3.47, 19.63], [-8.92, 6.32, 19.89], [-7.65, 4.18, 42.69], [-6.7, 1.91, 43.23], [-7.41, 0.89, 41.2], [-6.47, 5.84, 41.2], [-7.42, 4.5, 39.18], [-6.62, 2.02, 39.21], [-7.41, 0.91, 37.25], [-6.46, 5.85, 37.25], [-7.42, 4.51, 35.3], [-6.61, 2.05, 35.3], [-7.41, 0.91, 33.34], [-6.46, 5.85, 33.34], [-7.42, 4.51, 31.39], [-6.61, 2.05, 31.39], [-7.41, 0.91, 29.43], [-6.46, 5.85, 29.43], [-7.42, 4.51, 27.48], [-6.61, 2.05, 27.48], [-7.42, 0.9, 25.53], [-6.47, 5.84, 25.46], [-7.43, 4.42, 23.54], [-6.62, 2.03, 23.57], [-7.65, 0.96, 21.75], [-6.29, 5.93, 21.75], [-0.84, 6.59, 42.69], [-10.1, 4.32, 43.23], [-0.61, 3.3, 41.2], [-9.87, 1.03, 41.2], [-0.61, 6.91, 39.18], [-10.02, 4.43, 39.21], [-0.6, 3.32, 37.25], [-9.87, 1.04, 37.25], [-0.61, 6.92, 35.3], [-10.01, 4.45, 35.3], [-0.6, 3.32, 33.34], [-9.87, 1.04, 33.34], [-0.61, 6.92, 31.39], [-10.01, 4.45, 31.39], [-0.6, 3.32, 29.43], [-9.87, 1.04, 29.43], [-0.61, 6.92, 27.48], [-10.01, 4.45, 27.48], [-0.6, 3.25, 25.57], [-9.87, 0.98, 25.52], [-0.69, 6.7, 23.7], [-9.94, 4.35, 23.64], [-0.71, 2.84, 22.1], [-10.01, 0.78, 21.83], [-4.25, 1.77, 42.69], [-3.3, 6.72, 43.23], [-4.01, 5.71, 41.2], [-3.06, 3.43, 41.2], [-4.01, 2.09, 39.18], [-3.22, 6.83, 39.21], [-4.0, 5.72, 37.25], [-3.06, 3.44, 37.25], [-4.01, 2.1, 35.3], [-3.2, 6.86, 35.3], [-4.0, 5.72, 33.34], [-3.06, 3.44, 33.34], [-4.01, 2.1, 31.39], [-3.2, 6.86, 31.39], [-4.0, 5.72, 29.43], [-3.06, 3.44, 29.43], [-4.01, 2.1, 27.48], [-3.2, 6.86, 27.48], [-4.04, 5.74, 25.56], [-3.08, 3.47, 25.5], [-4.06, 2.25, 23.45], [-3.21, 7.05, 23.74], [-3.98, 5.81, 21.95], [-2.79, 3.86, 21.92]], "largest_force_eV_per_A": 0.182}, "run_times": ["structure search with the learned potential PET-MAD and D3 (248 atoms): 1,410 s on 16 vCPUs (AMD EPYC).", "r²SCAN+rVV10 potentials and edges of a bulk crystal in our DFT code, 2 runs (2 to 4 atoms): 5 s each on 16 vCPUs (AMD EPYC).", "HSE06 band edges of a bulk crystal in our DFT code, 2 runs (2 to 4 atoms): 6 to 8 s each on 16 vCPUs (AMD EPYC).", "r²SCAN+rVV10 relaxation of a slab in our DFT code, 6 runs (72 to 248 atoms): 56 to 2,323 s each on 16 vCPUs (AMD EPYC, Intel Xeon).", "r²SCAN+rVV10 single point of a slab in our DFT code, 5 runs (72 to 248 atoms): 47 to 360 s each on 16 vCPUs (AMD EPYC, Intel Xeon)."]}